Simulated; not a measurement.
{"material": "I4/mmm Pt₂Si(100) on P4mm PbTiO₃(100)", "family": "metals on semiconductors and insulators", "design": {"substrate": "PbTiO3", "film": "Pt2Si", "fit": 1}, "method": "One abrupt interface between two stoichiometric slabs in vacuum, at 0 K, with the film strained to the substrate. Indices are on the axes of each space group's standard setting. Each crystal was relaxed beforehand in r²SCAN+rVV10 in VASP. The learned potential PET-MAD ranked its faces and endings, and with D3 chose the arrangement, and but for magnetic metals and some other magnets set the film's thinning and inner displacements and each slab's far face, which DFT holds as they are. r²SCAN+rVV10 in our DFT code (PAW, 480 eV, dipole correction) relaxed up to 6 Å on each side of the interface, and the same atoms of each slab alone, for up to three pairs of endings. The values are those of the pair with the highest work of separation less the cost of its two cuts, which is the potential's less what the bare slabs gain in DFT. Band edges are those of the unstrained bulk crystals in HSE06, plus any spin–orbit shift from r²SCAN in VASP, lined up by the atoms' potentials in each slab's middle, and followed to the interface along any field there.", "check_against_measurements": {"summary": "The barriers were compared with published measurements on 249 pairs, whatever face was measured and with a pair's two barriers related by its measured gap, and were 0.45 eV off for electrons and 0.53 for holes (root mean square), with the largest misses on wide gaps. Their differences between two substrates under one metal beat predicting none, though for electrons only narrowly without the gaps of over 5 eV, but those between two metals on one substrate didn't: they were 0.44 eV off against 0.38, though 70% of those measured at 0.2 eV or more had the right sign. The works were compared with those of 62 pairs, mostly from liquid drops on ceramics or glass and then raised by 28% (the median by which the solid metals' calculated surface energies exceed their liquids' measured surface tensions), and were 0.76 J/m² too high on average, most of all on nitrides, SiC and diamond, and their differences were worse than predicting none (1.04 against 0.54 J/m²). The dipole is unchecked. Where two metals' barriers were calculated to differ by 0.65 eV or more, the measured difference was typically a third of that, so a ranking of metals is the calculation's, and may not hold in real contacts. The 25 electron barriers that were calculated at 0.6 eV or less, with 1.5 eV or more for holes, were 0.5 eV too low on average. About a fifth of the library was added after this comparison: most of its magnets, ordered alloys and semimetals, every crystal of over 24 atoms, and those with Pr, Nd or a noble gas. Eleven electron barriers with those metals, seven of them Cr's, were then 0.77 eV off, or 0.43 without Cr on BN, which was 2.2 eV too low. Three more were stopped unfinished.", "properties": {"electron barrier": {"bar": "missed, with an error in a change of substrate of 0.63 eV, against a bar of 0.40 and 1.31 for predicting no change", "least_change_taken_as_resolved": "0.65 eV"}, "hole barrier": {"bar": "missed, with an error in a change of substrate of 0.80 eV, against a bar of 0.40 and 1.71 for predicting no change", "least_change_taken_as_resolved": "0.8 eV"}}, "failed": {"a barrier's change between two metals on one substrate": "an error of 0.44 eV, against a bar of 0.40 and 0.38 for predicting no change", "work of separation": "an error in a change of 1.04 J/m², against a bar of 0.45 and 0.54 for predicting no change"}}, "known_limit": "Against measurements of liquid metals on crystals with a gap, this method's works of separation did worse than predicting no change. They are those of ideal, clean faces, and can be many times the measured ones, above all on diamond, SiC and nitrides.", "warnings": ["Nothing tests how far the two crystals would react in time, or whether this interface could be grown. Other faces, endings or oxygen contents can give very different values."], "substrate": {"formula": "PbTiO3", "space_group": "P4mm", "lattice_lengths_A": [3.895, 3.895, 4.133], "face": "(100)", "cells_in_the_ending": 1, "outer_planes_before_relaxing": "TiO₂, PbO at 1.9 Å", "on_the_relaxed_bare_face": "each element's outermost atom lies at a depth of 0.0 Å for O, 0.2 Å for Ti and 1.8 Å for Pb", "hse06_gap_eV": 2.86, "r2scan_rvv10_gap_without_spin_orbit_coupling_eV": 2.0, "spin_orbit_coupling_included": true, "bare_ionisation_energy_eV": 6.13, "bare_electron_affinity_eV": 3.27}, "film": {"formula": "Pt2Si", "space_group": "I4/mmm", "lattice_lengths_A": [3.938, 3.938, 5.954], "face": "(100)", "cells_in_the_ending": 1, "outer_planes_before_relaxing": "Pt₂Si, Pt₂Si at 2.0 Å", "on_the_relaxed_bare_face": "each element's outermost atom lies at a depth of 0.0 Å for Si and 0.0 Å for Pt", "note": "The lattice lengths are the unstrained crystal's, and the bare levels the strained film's.", "bare_work_function_eV": 5.2}, "fit": "2 cells of Pt₂Si(100) on 3 of PbTiO₃(100), with [010] along [010], in 48.3 Å² and 111 atoms; the film is strained by +4.1% and −1.1% in the plane and −1.4% along its normal", "values": {"electron_barrier_eV": 1.13, "hole_barrier_eV": 1.73, "work_of_separation_J_per_m2": 1.21, "shortest_distance_across_A": 1.72, "interface_dipole_eV": 0.79}, "standard_errors": {"electron_barrier_eV": 0.09, "hole_barrier_eV": 0.09, "interface_dipole_eV": 0.41, "shortest_distance_across_A": 0.03}, "definitions": {"electron_barrier_eV": "The substrate's conduction edge less the Fermi level.", "hole_barrier_eV": "The Fermi level less the substrate's valence edge.", "work_of_separation_J_per_m2": "The energy to part the interface into two relaxed slabs, with the film still strained.", "shortest_distance_across_A": "The shortest distance between an atom of the substrate and one of the film.", "interface_dipole_eV": "How far joining raises the film's levels against the substrate's, from where a common vacuum level puts them.", "standard_errors": "Rough allowances for tied endings, a field in a slab, charge in r²SCAN's bands or a semimetal's gap on the k-mesh. They aren't statistical, and leave out the method's own error."}, "search": ["the learned potential PET-MAD, with D3's dispersion, relaxed 32 placings of 2 pairs of endings, and has a work of separation of 1.29 J/m² for this one", "PbTiO₃ ends, before relaxing and in one cell of its face, in TiO₂, PbO at 1.9 Å", "Pt₂Si ends, before relaxing and in one cell of its face, in Pt₂Si, Pt₂Si at 2.0 Å"], "other_endings": ["in the same DFT with PbTiO₃ ending in PbO, TiO₂ at 1.9 Å, which ranks 0.01 J/m² behind: electron barrier 1.31 eV, hole barrier 1.54 eV, dipole +1.61 eV and work of separation 1.20 J/m², with a bare ionisation energy of 5.13 eV for PbTiO₃ and Si–O nearest across (its joined cell's furthest atom, of Si, moved 0.88 Å)", "another pair of endings ties with the first, in this ranking or in the potential's alone, so its values could have come first"], "bonding": "shortest distance across 1.72 Å (Si–O, the film's atom first); contacts within 1.17 times their covalent radii and 0.7 Å of both atoms' shortest: Si–O 2.1 per nm² at 1.72 Å, Pt–O 2.1 per nm² at 2.19 Å, Pt–Ti 6.2 per nm² at 2.71–2.91 Å", "structure": {"cell_A": [[3.895, 0.0, 0.0], [0.0, 12.399, 0.0], [0.0, 0.0, 43.2]], "symbols": "Pb O Ti O O Pb O Ti O O Pb O Ti O O Pb O Ti O O Pb O Ti O O Pb O Ti O O Pb O Ti O O Pb O Ti O O Pb O Ti O O Pb O Ti O O Pb O Ti O O Pb O Ti O O Pb O Ti O O Pb O Ti O O Pb O Ti O O Pt Pt Si Pt Pt Si Pt Pt Si Pt Pt Si Pt Pt Si Pt Pt Si Pt Pt Si Pt Pt Si Pt Pt Si Pt Pt Si Pt Pt Si Pt Pt Si", "substrate_atoms": 75, "positions_from_the_learned_potential_A": [[0.01, 12.23, 6.85], [1.95, 2.58, 6.84], [1.95, 2.21, 8.69], [1.94, 0.44, 8.7], [3.89, 2.58, 8.72], [0.01, 12.38, 10.72], [1.94, 2.56, 10.69], [1.95, 2.23, 12.63], [1.95, 0.44, 12.63], [0.0, 2.54, 12.63], [0.0, 0.02, 14.57], [1.95, 2.54, 14.57], [1.95, 2.23, 16.52], [1.95, 0.44, 16.52], [0.0, 2.54, 16.52], [0.0, 0.02, 18.47], [1.95, 2.54, 18.47], [1.96, 2.27, 20.43], [1.95, 0.5, 20.4], [0.0, 2.57, 20.46], [0.03, 12.37, 22.35], [1.93, 2.53, 22.47], [1.96, 2.09, 24.3], [1.95, 0.38, 24.26], [0.01, 2.61, 24.6], [0.01, 3.96, 6.85], [1.95, 6.71, 6.84], [1.95, 6.35, 8.69], [1.94, 4.57, 8.7], [3.89, 6.71, 8.72], [0.01, 4.12, 10.72], [1.94, 6.69, 10.69], [1.95, 6.36, 12.63], [1.95, 4.58, 12.63], [0.0, 6.68, 12.63], [0.0, 4.15, 14.57], [1.95, 6.68, 14.57], [1.95, 6.36, 16.52], [1.95, 4.58, 16.52], [0.0, 6.68, 16.52], [0.0, 4.15, 18.47], [1.95, 6.68, 18.47], [1.98, 6.34, 20.41], [1.94, 4.55, 20.44], [3.89, 6.63, 20.37], [0.13, 4.33, 22.45], [1.91, 6.57, 22.32], [2.07, 6.5, 24.27], [1.95, 4.66, 24.33], [3.89, 6.68, 24.18], [0.01, 8.09, 6.85], [1.95, 10.85, 6.84], [1.95, 10.48, 8.69], [1.94, 8.7, 8.7], [3.89, 10.84, 8.72], [0.01, 8.25, 10.72], [1.94, 10.82, 10.69], [1.95, 10.5, 12.63], [1.95, 8.71, 12.63], [0.0, 10.81, 12.63], [0.0, 8.28, 14.57], [1.95, 10.81, 14.57], [1.95, 10.5, 16.52], [1.95, 8.71, 16.52], [0.0, 10.81, 16.52], [0.0, 8.28, 18.47], [1.95, 10.81, 18.47], [1.96, 10.47, 20.39], [1.95, 8.71, 20.39], [3.89, 10.82, 20.39], [0.08, 8.35, 22.41], [1.93, 10.85, 22.29], [2.03, 10.46, 24.23], [1.96, 8.68, 24.0], [3.88, 10.71, 24.19], [3.89, 0.94, 36.34], [3.89, 10.51, 36.34], [1.94, 11.92, 36.36], [1.94, 10.34, 34.43], [1.94, 1.12, 34.43], [3.89, 2.63, 34.58], [3.89, 1.09, 32.53], [3.89, 10.37, 32.53], [1.94, 11.93, 32.53], [1.94, 10.41, 30.59], [1.94, 1.04, 30.61], [3.89, 2.6, 30.6], [3.89, 1.05, 28.73], [3.89, 10.61, 28.71], [1.94, 12.09, 28.32], [1.94, 10.09, 26.9], [1.95, 1.93, 27.13], [0.0, 2.95, 26.3], [3.89, 7.14, 36.34], [3.89, 4.31, 36.34], [1.94, 5.73, 36.36], [1.94, 4.14, 34.43], [1.94, 7.32, 34.43], [3.89, 8.83, 34.58], [3.89, 7.29, 32.53], [3.89, 4.17, 32.53], [1.94, 5.73, 32.53], [1.94, 4.13, 30.57], [1.94, 7.31, 30.63], [3.89, 8.87, 30.56], [3.89, 7.13, 28.77], [3.89, 4.13, 28.59], [1.94, 5.66, 28.64], [1.95, 4.57, 26.48], [1.94, 7.33, 26.83], [3.89, 8.75, 26.93]], "relaxed_positions_A": [[0.01, 12.23, 6.85], [1.95, 2.58, 6.84], [1.95, 2.21, 8.69], [1.94, 0.44, 8.7], [3.89, 2.58, 8.72], [0.01, 12.38, 10.72], [1.94, 2.56, 10.69], [1.95, 2.23, 12.63], [1.95, 0.44, 12.63], [0.0, 2.54, 12.63], [0.0, 0.02, 14.57], [1.95, 2.54, 14.57], [1.95, 2.23, 16.52], [1.95, 0.44, 16.52], [0.0, 2.54, 16.52], [0.0, 0.02, 18.47], [1.95, 2.54, 18.47], [1.96, 2.27, 20.42], [1.95, 0.5, 20.41], [-0.0, 2.57, 20.47], [0.01, 12.38, 22.35], [1.93, 2.53, 22.5], [1.95, 2.11, 24.29], [1.95, 0.4, 24.28], [0.0, 2.6, 24.68], [0.01, 3.96, 6.85], [1.95, 6.71, 6.84], [1.95, 6.35, 8.69], [1.94, 4.57, 8.7], [3.89, 6.71, 8.72], [0.01, 4.12, 10.72], [1.94, 6.69, 10.69], [1.95, 6.36, 12.63], [1.95, 4.58, 12.63], [0.0, 6.68, 12.63], [0.0, 4.15, 14.57], [1.95, 6.68, 14.57], [1.95, 6.36, 16.52], [1.95, 4.58, 16.52], [0.0, 6.68, 16.52], [0.0, 4.15, 18.47], [1.95, 6.68, 18.47], [1.96, 6.33, 20.4], [1.94, 4.54, 20.44], [3.89, 6.62, 20.37], [0.1, 4.38, 22.48], [1.92, 6.54, 22.32], [2.04, 6.51, 24.26], [1.94, 4.66, 24.36], [3.88, 6.67, 24.18], [0.01, 8.09, 6.85], [1.95, 10.85, 6.84], [1.95, 10.48, 8.69], [1.94, 8.7, 8.7], [3.89, 10.84, 8.72], [0.01, 8.25, 10.72], [1.94, 10.82, 10.69], [1.95, 10.5, 12.63], [1.95, 8.71, 12.63], [0.0, 10.81, 12.63], [0.0, 8.28, 14.57], [1.95, 10.81, 14.57], [1.95, 10.5, 16.52], [1.95, 8.71, 16.52], [0.0, 10.81, 16.52], [0.0, 8.28, 18.47], [1.95, 10.81, 18.47], [1.95, 10.48, 20.38], [1.95, 8.71, 20.4], [3.9, 10.82, 20.4], [0.03, 8.35, 22.38], [1.95, 10.87, 22.3], [1.96, 10.43, 24.2], [1.95, 8.67, 23.95], [3.9, 10.69, 24.18], [3.88, 0.96, 36.39], [3.88, 10.53, 36.39], [1.93, 11.94, 36.41], [1.94, 10.36, 34.48], [1.93, 1.14, 34.48], [3.88, 2.65, 34.64], [3.88, 1.11, 32.58], [3.88, 10.38, 32.58], [1.94, 11.95, 32.58], [1.94, 10.44, 30.63], [1.94, 1.07, 30.65], [3.88, 2.63, 30.62], [3.89, 1.06, 28.76], [3.88, 10.55, 28.75], [1.94, 12.07, 28.48], [1.93, 10.12, 26.94], [1.94, 2.01, 27.2], [-0.0, 3.0, 26.35], [3.88, 7.16, 36.39], [3.88, 4.33, 36.39], [1.93, 5.74, 36.41], [1.94, 4.16, 34.48], [1.93, 7.34, 34.48], [3.88, 8.85, 34.64], [3.88, 7.31, 32.58], [3.88, 4.19, 32.58], [1.94, 5.75, 32.58], [1.94, 4.16, 30.61], [1.93, 7.3, 30.67], [3.88, 8.89, 30.62], [3.88, 7.24, 28.78], [3.88, 4.2, 28.61], [1.93, 5.73, 28.71], [1.94, 4.65, 26.54], [1.93, 7.38, 26.83], [3.88, 8.79, 26.88]], "largest_force_eV_per_A": 0.059}, "run_times": ["structure search with the learned potential PET-MAD and D3 (111 atoms): 229 s on 16 vCPUs (Intel Xeon).", "r²SCAN+rVV10 potentials and edges of a bulk crystal in our DFT code (5 atoms): 4 s on 16 vCPUs (AMD EPYC).", "HSE06 band edges of a bulk crystal in our DFT code (5 atoms): 10 s on 16 vCPUs (AMD EPYC).", "r²SCAN+rVV10 relaxation of a slab in our DFT code, 5 runs (36 to 111 atoms): 33 to 494 s each on 16 vCPUs (AMD EPYC, Intel Xeon).", "r²SCAN+rVV10 single point of a slab in our DFT code, 5 runs (36 to 111 atoms): 51 to 461 s each on 16 vCPUs (AMD EPYC, Intel Xeon)."]}